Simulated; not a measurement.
{"series": "Reactions with SiH4 in the gas: exchange of ligands, by its Si–H, at a precursor's CH3", "what_changes": "the precursor, which may be a fragment of one or the product of its earlier exchanges, and may never have been made", "about": "These values are gathered from the members' own records, and the series may have further members that aren't given here. A pair of members is compared in the methods that have both. The methods disagree on it if two put it in opposite orders, each by more than any stated margin, and it's otherwise too close to tell if one is within that margin. Signs are counted likewise. A percentage is null where the mean size is within the margin. Agreement between methods doesn't show that they're right.", "quantities": [{"quantity": "the reaction's enthalpy at 298 K, in kJ/mol", "methods_and_checks": ["Single points in def2-TZVPD in PySCF, on ωB97X-D3(BJ) structures (or in a few cases ωB97X-V's) that the learned potential OrbMol-v2 proposed, with harmonic thermal terms. Each is one reaction of free molecules in the gas, which was listed by rule, and the pair may react faster in another way. Against measurements on small molecules, ωB97M-V missed three of our five marks. Its reaction enthalpies are off by 7 kJ/mol on average (8%) in 27 cases with no transition metal, which passed, and by 20 (24%) in 14 with one, which missed. Its 16 rates of abstraction are off threefold on average, which passed. Its 12 other rates are off twentyfold, and their changes between like cases by 106%, which missed. The worst are its only two of transition metals: Ti(NMe2)4 with NH3 is ten million times too slow, for no known reason, and Fe(CO)4 with H2, which changes spin, 20,000 times too fast. Its 20 activation energies are off by 7 kJ/mol (42%), which missed. In that order CCSD(T), which lacks that Ti case, is off by 6%, 16%, elevenfold, eightfold and 21%. Four more cases have no calculated rate. Nearly all the rates are of silanes and germanes, and none is of Mo, W, Ru, Rh or Ir, nor of an exchange between centres, a silylation, an addition to an oxo or a transfer of O."], "members": [{"member": "AlH(CH3)2 + SiH4 → AlH2(CH3) + SiH3CH3", "ωB97M-V": 3.7, "PW6B95-D3(BJ)": 4.0, "PBE0-D3(BJ)": 3.2, "r²SCAN-D4": 5.1}, {"member": "AlH(CH3)Cl + SiH4 → AlH2Cl + SiH3CH3", "ωB97M-V": 8.9, "PW6B95-D3(BJ)": 9.4, "PBE0-D3(BJ)": 8.8, "r²SCAN-D4": 10.5}, {"member": "AlH(CH3CH(CH3)O)(CH3) + SiH4 → AlH2(CH3CH(CH3)O) + SiH3CH3", "ωB97M-V": 6.7, "PW6B95-D3(BJ)": 6.9, "PBE0-D3(BJ)": 6.3, "r²SCAN-D4": 8.0}, {"member": "AlH2(CH3) + SiH4 → AlH3 + SiH3CH3", "ωB97M-V": 3.7, "PW6B95-D3(BJ)": 4.3, "PBE0-D3(BJ)": 3.5, "r²SCAN-D4": 5.5}, {"member": "BH(CH3)2 + SiH4 → BH2CH3 + SiH3CH3", "ωB97M-V": 14.8, "PW6B95-D3(BJ)": 15.2, "PBE0-D3(BJ)": 16.2, "r²SCAN-D4": 16.6}, {"member": "BH2CH3 + SiH4 → BH3 + SiH3CH3", "ωB97M-V": 15.4, "PW6B95-D3(BJ)": 17.1, "PBE0-D3(BJ)": 17.6, "r²SCAN-D4": 18.1}, {"member": "GaH(CH3)2 + SiH4 → GaH2(CH3) + SiH3CH3", "ωB97M-V": -8.7, "PW6B95-D3(BJ)": -7.7, "PBE0-D3(BJ)": -8.9, "r²SCAN-D4": -8.3}, {"member": "GaH2(CH3) + SiH4 → GaH3 + SiH3CH3", "ωB97M-V": -8.7, "PW6B95-D3(BJ)": -7.2, "PBE0-D3(BJ)": -8.5, "r²SCAN-D4": -7.9}, {"member": "InH(CH3)2 + SiH4 → InH2(CH3) + SiH3CH3", "ωB97M-V": -21.7, "PW6B95-D3(BJ)": -19.9, "PBE0-D3(BJ)": -22.0, "r²SCAN-D4": -21.9}, {"member": "InH2(CH3) + SiH4 → InH3 + SiH3CH3", "ωB97M-V": -21.7, "PW6B95-D3(BJ)": -19.8, "PBE0-D3(BJ)": -21.8, "r²SCAN-D4": -21.7}, {"member": "PtH(CH3)(CO)2 + SiH4 → PtH2(CO)2 + SiH3CH3", "ωB97M-V": -51.5, "PW6B95-D3(BJ)": -48.0, "PBE0-D3(BJ)": -49.5, "r²SCAN-D4": -48.2}, {"member": "PtH(CH3)(cod) + SiH4 → PtH2(cod) + SiH3CH3 (cod is 1,5-cyclooctadiene, C8H12)", "ωB97M-V": -42.7, "PW6B95-D3(BJ)": -40.3, "PBE0-D3(BJ)": -41.6, "r²SCAN-D4": -40.6}, {"member": "PtH(CH3)2Cp + SiH4 → PtH2(CH3)Cp + SiH3CH3 (Cp is cyclopentadienyl, C5H5)", "ωB97M-V": -63.4, "PW6B95-D3(BJ)": -59.8, "PBE0-D3(BJ)": -62.8, "r²SCAN-D4": -61.2}, {"member": "PtH(MeCp)(CH3)2 + SiH4 → PtH2(MeCp)(CH3) + SiH3CH3 (MeCp is methylcyclopentadienyl, C6H7)", "note": "Its own record has doubts.", "ωB97M-V": -63.4, "PW6B95-D3(BJ)": -60.0, "PBE0-D3(BJ)": -62.9, "r²SCAN-D4": -61.4}, {"member": "PtH2(CH3)Cp + SiH4 → PtH3Cp + SiH3CH3 (Cp is cyclopentadienyl, C5H5)", "note": "Its own record has doubts.", "ωB97M-V": -69.8, "PW6B95-D3(BJ)": -65.4, "PBE0-D3(BJ)": -68.3, "r²SCAN-D4": -67.0}, {"member": "PtH2(MeCp)(CH3) + SiH4 → PtH3(MeCp) + SiH3CH3 (MeCp is methylcyclopentadienyl, C6H7)", "note": "Its own record has doubts.", "ωB97M-V": -65.8, "PW6B95-D3(BJ)": -61.5, "PBE0-D3(BJ)": -64.8, "r²SCAN-D4": -63.7}, {"member": "SiH(CH3)2(N(CH3)2) + SiH4 → SiH2(CH3)(N(CH3)2) + SiH3CH3", "ωB97M-V": 7.2, "PW6B95-D3(BJ)": 5.4, "PBE0-D3(BJ)": 5.9, "r²SCAN-D4": 6.7}, {"member": "SiH(CH3)3 + SiH4 → SiH2(CH3)2 + SiH3CH3", "ωB97M-V": 4.7, "PW6B95-D3(BJ)": 3.3, "PBE0-D3(BJ)": 3.8, "r²SCAN-D4": 4.3}, {"member": "SiH2(CH3)(N(CH3)2) + SiH4 → SiH3N(CH3)2 + SiH3CH3", "ωB97M-V": 6.6, "PW6B95-D3(BJ)": 5.5, "PBE0-D3(BJ)": 6.0, "r²SCAN-D4": 6.2}, {"member": "SiH2(CH3)2 + SiH4 → SiH3CH3 + SiH3CH3", "ωB97M-V": 2.6, "PW6B95-D3(BJ)": 1.9, "PBE0-D3(BJ)": 2.1, "r²SCAN-D4": 2.4}, {"member": "SiH2ClCH3 + SiH4 → SiH3Cl + SiH3CH3", "ωB97M-V": 11.8, "PW6B95-D3(BJ)": 11.2, "PBE0-D3(BJ)": 11.5, "r²SCAN-D4": 12.0}, {"member": "SiHCl(CH3)2 + SiH4 → SiH2ClCH3 + SiH3CH3", "ωB97M-V": 12.3, "PW6B95-D3(BJ)": 10.9, "PBE0-D3(BJ)": 11.5, "r²SCAN-D4": 12.1}, {"member": "SnH(CH3)3 + SiH4 → SnH2(CH3)2 + SiH3CH3", "ωB97M-V": -17.5, "PW6B95-D3(BJ)": -17.2, "PBE0-D3(BJ)": -18.3, "r²SCAN-D4": -18.5}, {"member": "SnH2(CH3)2 + SiH4 → SnH3(CH3) + SiH3CH3", "ωB97M-V": -18.6, "PW6B95-D3(BJ)": -17.9, "PBE0-D3(BJ)": -19.2, "r²SCAN-D4": -19.5}, {"member": "SnH3(CH3) + SiH4 → SnH4 + SiH3CH3", "ωB97M-V": -19.7, "PW6B95-D3(BJ)": -18.5, "PBE0-D3(BJ)": -20.0, "r²SCAN-D4": -20.3}, {"member": "TaH(CH3)2Cl2 + SiH4 → TaH2(CH3)Cl2 + SiH3CH3", "ωB97M-V": 7.4, "PW6B95-D3(BJ)": 8.6, "PBE0-D3(BJ)": 8.1, "r²SCAN-D4": 10.2}, {"member": "TaH2(CH3)Cl2 + SiH4 → TaH3Cl2 + SiH3CH3", "ωB97M-V": -4.8, "PW6B95-D3(BJ)": 2.5, "PBE0-D3(BJ)": -1.0, "r²SCAN-D4": 7.3}, {"member": "TiH(CH3)Cp2 + SiH4 → TiH2Cp2 + SiH3CH3 (Cp is cyclopentadienyl, C5H5)", "ωB97M-V": -28.5, "PW6B95-D3(BJ)": -23.1, "PBE0-D3(BJ)": -29.5, "r²SCAN-D4": -22.5}, {"member": "WH(CH3)5 + SiH4 → WH2(CH3)4 + SiH3CH3", "ωB97M-V": -48.9, "PW6B95-D3(BJ)": -47.4, "PBE0-D3(BJ)": -52.1, "r²SCAN-D4": -48.5}, {"member": "WH2(CH3)4 + SiH4 → WH3(CH3)3 + SiH3CH3", "note": "Its own record has doubts.", "ωB97M-V": -57.4, "PW6B95-D3(BJ)": -55.1, "PBE0-D3(BJ)": -59.3, "r²SCAN-D4": -55.7}], "agreement": {"margin": 4.0, "all methods": {"on_each_member's_sign": {"agree": 25, "disagree": 1, "too_close_to_tell": 4}, "on_each_pair's_order": {"agree": 359, "disagree": 1, "too_close_to_tell": 75}}, "PW6B95-D3(BJ) against ωB97M-V": {"on_each_member's_sign": {"agree": 25, "disagree": 0, "too_close_to_tell": 5}, "on_each_pair's_order": {"agree": 368, "disagree": 0, "too_close_to_tell": 67}, "mean_difference": 1.48, "mean_absolute_difference_as_percent_of_the_mean_size": 8.1, "mean_absolute_difference_in_changes_between_members_as_percent_of_their_mean_size": 7.5}, "PBE0-D3(BJ) against ωB97M-V": {"on_each_member's_sign": {"agree": 25, "disagree": 0, "too_close_to_tell": 5}, "on_each_pair's_order": {"agree": 374, "disagree": 0, "too_close_to_tell": 61}, "mean_difference": 0.0333, "mean_absolute_difference_as_percent_of_the_mean_size": 4.0, "mean_absolute_difference_in_changes_between_members_as_percent_of_their_mean_size": 4.5}, "r²SCAN-D4 against ωB97M-V": {"on_each_member's_sign": {"agree": 26, "disagree": 1, "too_close_to_tell": 3}, "on_each_pair's_order": {"agree": 363, "disagree": 1, "too_close_to_tell": 71}, "mean_difference": 1.5, "mean_absolute_difference_as_percent_of_the_mean_size": 7.5, "mean_absolute_difference_in_changes_between_members_as_percent_of_their_mean_size": 7.5}}}, {"quantity": "the enthalpy of the fastest path's highest saddle over the free reactants at 298 K, in kJ/mol", "methods_and_checks": ["Single points in def2-TZVPD in PySCF, on ωB97X-D3(BJ) structures (or in a few cases ωB97X-V's) that the learned potential OrbMol-v2 proposed, with harmonic thermal terms. Each is one reaction of free molecules in the gas, which was listed by rule, and the pair may react faster in another way. Against measurements on small molecules, ωB97M-V missed three of our five marks. Its reaction enthalpies are off by 7 kJ/mol on average (8%) in 27 cases with no transition metal, which passed, and by 20 (24%) in 14 with one, which missed. Its 16 rates of abstraction are off threefold on average, which passed. Its 12 other rates are off twentyfold, and their changes between like cases by 106%, which missed. The worst are its only two of transition metals: Ti(NMe2)4 with NH3 is ten million times too slow, for no known reason, and Fe(CO)4 with H2, which changes spin, 20,000 times too fast. Its 20 activation energies are off by 7 kJ/mol (42%), which missed. In that order CCSD(T), which lacks that Ti case, is off by 6%, 16%, elevenfold, eightfold and 21%. Four more cases have no calculated rate. Nearly all the rates are of silanes and germanes, and none is of Mo, W, Ru, Rh or Ir, nor of an exchange between centres, a silylation, an addition to an oxo or a transfer of O."], "members": [{"member": "AlH(CH3)2 + SiH4 → AlH2(CH3) + SiH3CH3", "ωB97M-V": 90.8, "PW6B95-D3(BJ)": 80.6, "PBE0-D3(BJ)": 75.1, "r²SCAN-D4": 75.7}, {"member": "AlH(CH3)Cl + SiH4 → AlH2Cl + SiH3CH3", "ωB97M-V": 100.6, "PW6B95-D3(BJ)": 90.4, "PBE0-D3(BJ)": 84.6, "r²SCAN-D4": 85.3}, {"member": "AlH(CH3CH(CH3)O)(CH3) + SiH4 → AlH2(CH3CH(CH3)O) + SiH3CH3", "ωB97M-V": 108.0, "PW6B95-D3(BJ)": 96.6, "PBE0-D3(BJ)": 91.9, "r²SCAN-D4": 92.9}, {"member": "AlH2(CH3) + SiH4 → AlH3 + SiH3CH3", "ωB97M-V": 91.1, "PW6B95-D3(BJ)": 80.6, "PBE0-D3(BJ)": 75.1, "r²SCAN-D4": 75.2}, {"member": "BH(CH3)2 + SiH4 → BH2CH3 + SiH3CH3", "ωB97M-V": 92.9, "PW6B95-D3(BJ)": 84.3, "PBE0-D3(BJ)": 75.9, "r²SCAN-D4": 83.0}, {"member": "BH2CH3 + SiH4 → BH3 + SiH3CH3", "ωB97M-V": 69.2, "PW6B95-D3(BJ)": 60.2, "PBE0-D3(BJ)": 52.4, "r²SCAN-D4": 58.4}, {"member": "GaH(CH3)2 + SiH4 → GaH2(CH3) + SiH3CH3", "ωB97M-V": 113.8, "PW6B95-D3(BJ)": 107.1, "PBE0-D3(BJ)": 99.6, "r²SCAN-D4": 97.1}, {"member": "GaH2(CH3) + SiH4 → GaH3 + SiH3CH3", "ωB97M-V": 111.8, "PW6B95-D3(BJ)": 104.8, "PBE0-D3(BJ)": 97.3, "r²SCAN-D4": 94.2}, {"member": "InH(CH3)2 + SiH4 → InH2(CH3) + SiH3CH3", "ωB97M-V": 124.3, "PW6B95-D3(BJ)": 118.7, "PBE0-D3(BJ)": 112.2, "r²SCAN-D4": 110.4}, {"member": "InH2(CH3) + SiH4 → InH3 + SiH3CH3", "ωB97M-V": 125.4, "PW6B95-D3(BJ)": 119.9, "PBE0-D3(BJ)": 113.4, "r²SCAN-D4": 111.5}, {"member": "PtH(CH3)(cod) + SiH4 → PtH2(cod) + SiH3CH3 (cod is 1,5-cyclooctadiene, C8H12)", "ωB97M-V": 77.6, "PW6B95-D3(BJ)": 84.5, "PBE0-D3(BJ)": 71.5, "r²SCAN-D4": 76.3}, {"member": "PtH(CH3)2Cp + SiH4 → PtH2(CH3)Cp + SiH3CH3 (Cp is cyclopentadienyl, C5H5)", "ωB97M-V": 188.2, "PW6B95-D3(BJ)": 186.3, "PBE0-D3(BJ)": 166.7, "r²SCAN-D4": 164.3}, {"member": "PtH2(CH3)Cp + SiH4 → PtH3Cp + SiH3CH3 (Cp is cyclopentadienyl, C5H5)", "note": "Its own record has doubts.", "ωB97M-V": 177.1, "PW6B95-D3(BJ)": 177.0, "PBE0-D3(BJ)": 158.6, "r²SCAN-D4": 155.2}, {"member": "PtH2(MeCp)(CH3) + SiH4 → PtH3(MeCp) + SiH3CH3 (MeCp is methylcyclopentadienyl, C6H7)", "note": "Its own record has doubts.", "ωB97M-V": 196.8, "PW6B95-D3(BJ)": 191.4, "PBE0-D3(BJ)": 173.9, "r²SCAN-D4": 167.1}, {"member": "SiH(CH3)2(N(CH3)2) + SiH4 → SiH2(CH3)(N(CH3)2) + SiH3CH3", "ωB97M-V": 257.7, "PW6B95-D3(BJ)": 242.1, "PBE0-D3(BJ)": 238.9, "r²SCAN-D4": 243.9}, {"member": "SiH(CH3)3 + SiH4 → SiH2(CH3)2 + SiH3CH3", "ωB97M-V": 287.6, "PW6B95-D3(BJ)": 275.3, "PBE0-D3(BJ)": 270.1, "r²SCAN-D4": 275.5}, {"member": "SiH2(CH3)(N(CH3)2) + SiH4 → SiH3N(CH3)2 + SiH3CH3", "ωB97M-V": 258.9, "PW6B95-D3(BJ)": 243.1, "PBE0-D3(BJ)": 240.0, "r²SCAN-D4": 244.4}, {"member": "SiH2(CH3)2 + SiH4 → SiH3CH3 + SiH3CH3", "ωB97M-V": 288.3, "PW6B95-D3(BJ)": 276.5, "PBE0-D3(BJ)": 270.7, "r²SCAN-D4": 276.3}, {"member": "SiH2ClCH3 + SiH4 → SiH3Cl + SiH3CH3", "ωB97M-V": 267.2, "PW6B95-D3(BJ)": 254.6, "PBE0-D3(BJ)": 249.1, "r²SCAN-D4": 256.0}, {"member": "SiHCl(CH3)2 + SiH4 → SiH2ClCH3 + SiH3CH3", "ωB97M-V": 271.7, "PW6B95-D3(BJ)": 259.1, "PBE0-D3(BJ)": 254.1, "r²SCAN-D4": 261.2}, {"member": "SnH(CH3)3 + SiH4 → SnH2(CH3)2 + SiH3CH3", "ωB97M-V": 255.6, "PW6B95-D3(BJ)": 244.8, "PBE0-D3(BJ)": 241.4, "r²SCAN-D4": 242.7}, {"member": "SnH2(CH3)2 + SiH4 → SnH3(CH3) + SiH3CH3", "ωB97M-V": 262.6, "PW6B95-D3(BJ)": 252.1, "PBE0-D3(BJ)": 248.4, "r²SCAN-D4": 250.4}, {"member": "SnH3(CH3) + SiH4 → SnH4 + SiH3CH3", "ωB97M-V": 270.1, "PW6B95-D3(BJ)": 259.5, "PBE0-D3(BJ)": 254.7, "r²SCAN-D4": 256.4}, {"member": "TaH(CH3)2Cl2 + SiH4 → TaH2(CH3)Cl2 + SiH3CH3", "ωB97M-V": 90.8, "PW6B95-D3(BJ)": 79.0, "PBE0-D3(BJ)": 75.9, "r²SCAN-D4": 86.9}, {"member": "TaH2(CH3)Cl2 + SiH4 → TaH3Cl2 + SiH3CH3", "ωB97M-V": 82.1, "PW6B95-D3(BJ)": 76.0, "PBE0-D3(BJ)": 73.0, "r²SCAN-D4": 85.1}, {"member": "TiH(CH3)Cp2 + SiH4 → TiH2Cp2 + SiH3CH3 (Cp is cyclopentadienyl, C5H5)", "ωB97M-V": 69.2, "PW6B95-D3(BJ)": 48.4, "PBE0-D3(BJ)": 40.8, "r²SCAN-D4": 50.6}, {"member": "WH(CH3)5 + SiH4 → WH2(CH3)4 + SiH3CH3", "ωB97M-V": 30.7, "PW6B95-D3(BJ)": 23.3, "PBE0-D3(BJ)": 21.9, "r²SCAN-D4": 29.1}, {"member": "WH2(CH3)4 + SiH4 → WH3(CH3)3 + SiH3CH3", "note": "Its own record has doubts.", "ωB97M-V": 38.2, "PW6B95-D3(BJ)": 31.9, "PBE0-D3(BJ)": 31.1, "r²SCAN-D4": 38.4}], "agreement": {"margin": 4.0, "all methods": {"on_each_member's_sign": {"agree": 28, "disagree": 0}, "on_each_pair's_order": {"agree": 347, "disagree": 4, "too_close_to_tell": 27}}, "PW6B95-D3(BJ) against ωB97M-V": {"on_each_member's_sign": {"agree": 28, "disagree": 0}, "on_each_pair's_order": {"agree": 354, "disagree": 2, "too_close_to_tell": 22}, "mean_difference": -8.94, "mean_absolute_difference_as_percent_of_the_mean_size": 6.0, "mean_absolute_difference_in_changes_between_members_as_percent_of_their_mean_size": 5.7}, "PBE0-D3(BJ) against ωB97M-V": {"on_each_member's_sign": {"agree": 28, "disagree": 0}, "on_each_pair's_order": {"agree": 353, "disagree": 0, "too_close_to_tell": 25}, "mean_difference": -15.7, "mean_absolute_difference_as_percent_of_the_mean_size": 10.0, "mean_absolute_difference_in_changes_between_members_as_percent_of_their_mean_size": 5.2}, "r²SCAN-D4 against ωB97M-V": {"on_each_member's_sign": {"agree": 28, "disagree": 0}, "on_each_pair's_order": {"agree": 351, "disagree": 2, "too_close_to_tell": 25}, "mean_difference": -12.7, "mean_absolute_difference_as_percent_of_the_mean_size": 8.2, "mean_absolute_difference_in_changes_between_members_as_percent_of_their_mean_size": 7.9}}}]}